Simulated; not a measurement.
{"formula": "LuAg5F8", "space_group": "I-4", "property": "effective masses", "method": {"name": "r²SCAN without spin–orbit coupling or phonons, as the bare bands' conductivity masses, averaged over each edge's carriers at 300 K", "program": "The DFT code and BoltzTraP2 26.3.1"}, "notes": ["A carrier's mass is the harmonic mean over directions.", "The distance to the next band is the least at one k-point, among the states within 0.1 eV of the edge.", "Spin–orbit coupling on its heavy atoms can change the masses markedly.", "r²SCAN puts lutetium's filled 4f level too high, so it may form the valence top here or mix into it, where a real crystal's doesn't.", "Values are capped at 50 mₑ. A heavier mass is only rough, and the interpolation's noise can make it far too light.", "Coordinates of k are in the reciprocal axes of the conventional cell.", "The remaining notes are on the crystal's structure and ground state.", "r²SCAN puts Cu's and Ag's filled d levels too high, so such a compound's gap is typically 1 to 2 eV too narrow, and can close."], "caution": "Some of these results are doubtful; see the notes after them.", "structure": {"cell": {"a": 7.179, "c": 7.266}, "sites": [["Ag", "2a", 0, 0, 0], ["Ag", "8g", 0.0917, 0.2511, 0.6674], ["Lu", "2c", 0, 0.5, 0.25], ["F", "8g", 0.0496, 0.3256, 0.9953], ["F", "8g", 0.0705, 0.2132, 0.3347]], "relaxed_in": "r²SCAN", "starting_structure": "a guess, made by putting other elements into another crystal's structure, and relaxing or resizing it with learned potentials"}, "values": {"electron_mass_mₑ": 0.49, "electron_masses_by_direction_mₑ": {"in the ab plane": 0.51, "along c": 0.45}, "electron_density_of_states_mass_mₑ": 0.48, "effective_density_of_conduction_states_at_300_K_per_cm3": 8.4e+18, "conduction_bottom_at": "Γ", "distance_to_the_next_conduction_band_eV": 4.35, "hole_mass_mₑ": 5.5, "hole_masses_by_direction_mₑ": {"in the ab plane": 3.7, "along c": "over 50"}, "hole_density_of_states_mass_mₑ": 10, "effective_density_of_valence_states_at_300_K_per_cm3": 8.4e+20, "valence_top_at": "zone-boundary point k = (0.5, 0.5, 0)", "distance_to_the_next_valence_band_eV": 0.34}, "ground_state": {"method": "r²SCAN", "program": "dft", "energy_above_hull_meV_per_atom": 11, "magnetic_order": "none"}, "notes_on_the_results": {"notes": ["Holes, whose edge lies at the zone-boundary point k = (0.5, 0.5, 0): 3.72 mₑ in the ab plane and 200 along c, with a harmonic mean of 5.52. Their density-of-states mass, with all bands and valleys, is 10.4 mₑ. At the edge's own wavevector, the next band lies 0.52 eV lower. Among the states within 0.1 eV of the edge, that vertical distance falls to about 0.34 eV.", "The gap of these bands, 1.10 eV, is well under HSE06's with spin–orbit coupling, 2.45, so their edges may be other states than the real ones, or have other shapes."], "on_the_method": {"known_error": "We have no test on bands as narrow as its holes', whose masses depend strongly on the functional, and whose real carriers often hop as small polarons."}}, "run_times": {"this_property": ["r²SCAN single point with band energies, 3 runs (14 atoms, 4×4×4 k-mesh): from 17 s (bands at 24 k-points) to 31 s (bands at 42 k-points) on 4 vCPUs (Intel Xeon), summing to 78 s.", "r²SCAN single point with band energies, 3 runs (14 atoms, 4×4×4 k-mesh): from 35 s (bands at 228 k-points) to 54 s (bands at 320 k-points) on 16 vCPUs (Intel Xeon), summing to 2.2 min.", "BoltzTraP2, band interpolation and Boltzmann transport (14 atoms, 5 bands, 329 irreducible k-points): 13 s on 4 vCPUs (Intel Xeon).", "Together these used 42 vCPU-minutes."]}}